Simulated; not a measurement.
{"formula": "LaCm3O4Cl4", "space_group": "Amm2", "property": "magnetic ground state among collinear orders", "method": {"name": "r²SCAN", "program": "dft", "known_error": "On compounds of Ce, Yb and the actinides in our tests, it told rightly whether a magnet has a net moment or is an antiferromagnet in 29 of 41, and gave moments to 30 of 43 that have no magnetic order."}, "notes": ["The moments are spins alone, and a site's is that within a sphere whose radius is about 0.4 of its atom's shortest bond.", "A label such as Cm1 counts that element's sites, in the structure's order.", "The values with spin–orbit coupling rest on a further run, with no atom moved and the spins started along c. All the others leave it out.", "Nearly all the compounds of Cm from which the hull is built are copies of like elements' compounds, so a missing competing phase is likelier than usual.", "The gap in r²SCAN is typically 20 to 30% too narrow, by our tests.", "With spin–orbit coupling a gap in r²SCAN is usually too narrow, so it needn't be nearer the real one than the gap without."], "caution": "Some of these results are doubtful; see the notes after them.", "structure": {"cell": {"a": 4.023, "b": 8.037, "c": 13.722}, "sites": [["La", "2a", 0, 0, 0], ["Cm", "2a", 0, 0, 0.4953], ["Cm", "4e", 0.5, 0.2501, 0.8231], ["O", "2b", 0.5, 0, 0.4096], ["O", "2b", 0.5, 0, 0.9084], ["O", "4d", 0, 0.2466, 0.4089], ["Cl", "2a", 0, 0, 0.2267], ["Cl", "2a", 0, 0, 0.7259], ["Cl", "4e", 0.5, 0.2458, 0.5958]], "relaxed_in": "r²SCAN", "starting_structure": "a guess, made by putting other elements into another crystal's structure, with its cell estimated from like compounds, by learned potentials and a fit to DFT's volumes"}, "values": {"magnetic_order": "antiferromagnetic", "kind_of_order_is_decided_in_this_method": true, "net_moment_μB_per_formula_unit": 0.0, "site_moments_μB": {"Cm1": [6.35, -6.35], "Cm2": [6.38, -6.38]}, "with_spin_orbit": {"sizes_of_spin_moments_μB": {"Cm": 6.19}}, "without_it_on_the_same_k_points": {"sizes_of_spin_moments_μB": {"Cm": 6.37}}, "list_of_orders": [{"order": "the ground state's order (spins opposed in all of the Cm1–Cm2 pairs at 3.71 Å, 1/4 of the Cm2–Cm2 pairs at 4.02 Å, half of the Cm1–Cm2 pairs at 5.31 Å and half of the Cm2–Cm2 pairs at 5.69 Å)", "energy_meV_per_magnetic_atom": -15.6}, {"order": "spins opposed in all of the Cm1–Cm2 pairs at 3.71 Å, none of the Cm2–Cm2 pairs at 4.02 Å, none of the Cm1–Cm2 pairs at 5.31 Å and none of the Cm2–Cm2 pairs at 5.69 Å", "energy_meV_per_magnetic_atom": -14.5}, {"order": "spins opposed in all of the Cm1–Cm2 pairs at 3.71 Å, none of the Cm2–Cm2 pairs at 4.02 Å, all of the Cm1–Cm2 pairs at 5.31 Å and none of the Cm2–Cm2 pairs at 5.69 Å", "energy_meV_per_magnetic_atom": -14.1}, {"order": "parallel spins", "energy_meV_per_magnetic_atom": 0}]}, "ground_state": {"method": "r²SCAN", "program": "dft", "energy_above_hull_meV_per_atom": 4}, "notes_on_the_results": {"notes": ["By their coarse meshes of k-points, the list's energies can be several meV off.", "Spins are opposed in all of the Cm1–Cm2 pairs at 3.70 Å and in 1/4 of the Cm2–Cm2 pairs at 4.02 Å.", "This is the lowest state found from 13 collinear starts. The list's distances and energies, per Cm, are from rougher runs with fewer k-points, on the structure relaxed from parallel spins. With the two compared states relaxed and with the full k-points, this state lies 15.8 meV per Cm below parallel spins. The list leaves out further states, from −13.4 up."]}}